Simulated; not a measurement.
{"series": "Paramagnetic pairs with Zn on a site of Sn in rutile SnO₂, at the charge +1", "what_changes": "its partner (a small v is a vacancy)", "about": "These values are gathered from the members' own records, and the series may have further members that aren't given here. A pair of members is compared in the methods that have both. The methods disagree on it if two put it in opposite orders, each by more than any stated margin, and it's otherwise too close to tell if one is within that margin. Signs are counted likewise. A percentage is null where the mean size is within the margin. Agreement between methods doesn't show that they're right.", "quantities": [{"quantity": "the principal hyperfine coupling of ¹⁷O, for the shell and along the axis where it's largest in HSE06, in MHz", "methods_and_checks": ["These are calculated by DFT in VASP, in HSE06, a dielectric-dependent PBE0, r²SCAN and PBEsol, all at HSE06's static structure, with no spin–orbit coupling. Even in the hybrids, a small isotropic part can be off by tens of per cent or more for that reason, as each record's tests on radicals show. Each cell has one k-point. For the same spin density a coupling goes as 1/S. Against measured couplings, HSE06's median error in size was 7% for nuclei other than transition-metal guests' own, which passed our check, and 39% for those, which missed it: d³ and d⁵ ions were too small, and the d⁷ and d⁸ ions of Co, Ni and Cu too large."], "members": [{"member": "Nb_Sn, S = 1", "HSE06": -160.0, "DD-PBE0": -159.0, "r²SCAN": -173.0, "PBEsol": -95.3}, {"member": "Sb_Sn, S = 1", "HSE06": -159.0, "DD-PBE0": -159.0, "r²SCAN": -172.0}, {"member": "Ta_Sn, S = 1", "HSE06": -160.0, "DD-PBE0": -159.0, "r²SCAN": -173.0, "PBEsol": -95.8}, {"member": "v_O, S = 1/2", "HSE06": -319.0, "DD-PBE0": -318.0, "r²SCAN": -336.0, "PBEsol": -177.0}], "agreement": {"margin": 1.0, "all methods": {"on_each_member's_sign": {"agree": 4, "disagree": 0}, "on_each_pair's_order": {"agree": 3, "disagree": 0, "too_close_to_tell": 3}}, "DD-PBE0 against HSE06": {"on_each_member's_sign": {"agree": 4, "disagree": 0}, "on_each_pair's_order": {"agree": 3, "disagree": 0, "too_close_to_tell": 3}, "mean_difference": 0.75, "mean_absolute_difference_as_percent_of_the_mean_size": 0.4, "mean_absolute_difference_in_changes_between_members_as_percent_of_their_mean_size": 0.6}, "r²SCAN against HSE06": {"on_each_member's_sign": {"agree": 4, "disagree": 0}, "on_each_pair's_order": {"agree": 3, "disagree": 0, "too_close_to_tell": 3}, "mean_difference": -14.0, "mean_absolute_difference_as_percent_of_the_mean_size": 7.0, "mean_absolute_difference_in_changes_between_members_as_percent_of_their_mean_size": 2.5}, "PBEsol against HSE06": {"on_each_member's_sign": {"agree": 3, "disagree": 0}, "on_each_pair's_order": {"agree": 2, "disagree": 0, "too_close_to_tell": 1}, "mean_difference": 90.3, "mean_absolute_difference_as_percent_of_the_mean_size": 42.4, "mean_absolute_difference_in_changes_between_members_as_percent_of_their_mean_size": 48.9}}}, {"quantity": "the principal hyperfine coupling of ¹¹⁹Sn, for the shell and along the axis where it's largest in HSE06, in MHz", "methods_and_checks": ["These are calculated by DFT in VASP, in HSE06, a dielectric-dependent PBE0, r²SCAN and PBEsol, all at HSE06's static structure, with no spin–orbit coupling. Even in the hybrids, a small isotropic part can be off by tens of per cent or more for that reason, as each record's tests on radicals show. Each cell has one k-point. For the same spin density a coupling goes as 1/S. Against measured couplings, HSE06's median error in size was 7% for nuclei other than transition-metal guests' own, which passed our check, and 39% for those, which missed it: d³ and d⁵ ions were too small, and the d⁷ and d⁸ ions of Co, Ni and Cu too large."], "members": [{"member": "Nb_Sn, S = 1", "HSE06": 74.9, "DD-PBE0": 74.7, "r²SCAN": 83.7, "PBEsol": 99.1}, {"member": "Sb_Sn, S = 1", "HSE06": 82.6, "DD-PBE0": 82.3, "r²SCAN": 94.3}, {"member": "Ta_Sn, S = 1", "HSE06": 75.7, "DD-PBE0": 75.5, "r²SCAN": 85.2, "PBEsol": 101.0}, {"member": "v_O, S = 1/2", "HSE06": 156.0, "DD-PBE0": 155.0, "r²SCAN": 165.0, "PBEsol": 175.0}], "agreement": {"margin": 1.0, "all methods": {"on_each_member's_sign": {"agree": 4, "disagree": 0}, "on_each_pair's_order": {"agree": 5, "disagree": 0, "too_close_to_tell": 1}}, "DD-PBE0 against HSE06": {"on_each_member's_sign": {"agree": 4, "disagree": 0}, "on_each_pair's_order": {"agree": 5, "disagree": 0, "too_close_to_tell": 1}, "mean_difference": -0.425, "mean_absolute_difference_as_percent_of_the_mean_size": 0.4, "mean_absolute_difference_in_changes_between_members_as_percent_of_their_mean_size": 1.0}, "r²SCAN against HSE06": {"on_each_member's_sign": {"agree": 4, "disagree": 0}, "on_each_pair's_order": {"agree": 5, "disagree": 0, "too_close_to_tell": 1}, "mean_difference": 9.75, "mean_absolute_difference_as_percent_of_the_mean_size": 10.0, "mean_absolute_difference_in_changes_between_members_as_percent_of_their_mean_size": 3.7}, "PBEsol against HSE06": {"on_each_member's_sign": {"agree": 3, "disagree": 0}, "on_each_pair's_order": {"agree": 2, "disagree": 0, "too_close_to_tell": 1}, "mean_difference": 22.8, "mean_absolute_difference_as_percent_of_the_mean_size": 22.3, "mean_absolute_difference_in_changes_between_members_as_percent_of_their_mean_size": 7.8}}}]}